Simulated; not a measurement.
{"subject": "A substitution in water: the Si–O bond of Si(OSiH₃)₃–OH, attacked in water by water, helped by HF, with 3 further water molecules", "context": "The cluster is a free molecule that stands for one site of SiO₂, with no lattice to hold it. The etchant is met in dilute HF. Clusters and etchants are crossed systematically, so this needn't be a workable etch, and one step's rate isn't a film's etch rate.", "cluster_smiles": "[SiH3]O[Si:1](O[SiH3])(O[SiH3])[OH:2]", "etchant_smiles": "[OH2:3].F", "numbered_atoms": "1 is the centre, 2 leaves it, and 3 or an atom like it attacks. Protons on N, O, S and halogens are free to move, so the names are of the starting forms.", "total_charge": 0, "method": {"search": "A learned potential (OrbMol-v2), with a correction for the solvent that we fitted to DFT, searched at random for the complexes, intermediates and saddles, with protons passing directly or by way of the other molecules. It kept only paths on which the named etchant breaks the named bond, though a water may bind the centre too, and which leave the cluster's other bonds whole. So an attack by another of the molecules, on another bond or on a capping group may be faster. Most of that search ran on a quicker network that we taught to copy the potential, which then refined the lowest. All structures are closed shells, so no path by way of radicals, or of the solid's own electrons and holes, was searched.", "structures_and_vibrations": "B3LYP-D4 in PySCF, in a C-PCM continuum of water with SMD's radii (but at least 2 Å for metals), then converged the lowest candidates, followed each saddle downhill to both its ends by relaxations in short steps, and gave the vibrations, by differences of its forces. Its basis is def2-SVP on H to F, and def2-TZVP on heavier atoms without the main groups' f functions, with diffuse functions on N, chalcogens and halogens. Every structure, vibration and energy here is from DFT or beyond. ", "energies": "Final energies are single points by PySCF, in the def2-TZVPD basis with density fitting, in SMD's continuum of water at 25 °C, with SMD18's radii for Br and I and at least 2 Å for each metal. Elements past Kr have def2's scalar-relativistic core potentials, and there is no other relativity, no spin–orbit coupling and no counterpoise correction. The second continuum is C-PCM, with 1.2 times the van der Waals radii (1.32 Å for H, and at least 2.4 Å for metals) and no surface tensions. The values in a vacuum are on the same structures. There most ions with two or more negative charges don't bind their last electrons, which only the basis holds in.", "charges_and_bond_orders": "Charges, Wiberg's bond orders (both in intrinsic atomic orbitals) and frontier levels are ωB97M-V's in SMD. Atoms are numbered by their lines in that point's own structure, and angles are in degrees.", "free_energies": "A free energy adds to each method's energy the zero-point and thermal terms of a rigid rotor and harmonic oscillator, with Grimme's free-rotor entropy for soft modes, at 1 mol/L. Each state is the lowest arrangement that was found for it, with no symmetry number or entropy of conformers, so values are for one bond. Changes of conformer and of hydrogen bonds, the moves of protons away from an intermediate's centre or within the reactants' and products' complexes, and a metal's uptake of water are all taken to be fast.", "barriers_and_rates": "The barrier is the largest rise in free energy along the path, from the separate reactants, their complex, or any intermediate that is reached before that rise's top. B3LYP-D4, with estimated thermal terms, judges which minima off the path are so reached. But where such a minimum seemed deep enough to raise the barrier, and its way in lay within about 30 kJ/mol of that top, ωB97M-V at 25 °C settles it for all methods. Every method's barrier is along the path that is lowest by ωB97M-V, which needn't be its own lowest. Rates are Eyring's, with no tunnelling or recrossing. The continuum is that of pure water at 25 °C at every temperature, which is a rough stand-in for a hot or concentrated bath, and its own entropy is counted in the energy. Bringing molecules together costs a gas's entropy here, so a barrier from the separate reactants probably grows too fast with temperature, by roughly 15 kJ/mol in 100 K, and these rates give no reliable activation energy."}, "known_errors": "These calculations missed their check against measurements, in every method. On 31 measured rates of molecules in water, ωB97M-V's barriers are 13 kJ/mol (17%) off on average, which is over a hundredfold in rate. It orders 49 of 53 clearly different pairs of molecules' rates rightly, but its differences are about as far off as the measured ones are large. Against 19 etch rates of Si, Ge and their compounds, each taken as one site's barrier, it's 27 kJ/mol (30%) off, and orders only 16 of 21 clear pairs rightly, so it doesn't predict selectivities. Its 22 activation energies are 30 kJ/mol (51%) too low on average. No molecule tested an oxidation, fluoride's attack on Si, or any bond of Si or Ge but Si–O, and nothing tested HfO₂, ZrO₂, a low-k film or any III–V compound but AlN. For Si–O bonds, ωB97M-V's barriers are 13 kJ/mol (19%) too high on average for four methylsiloxanes with H₃O⁺ and OH⁻, but 30 (30%) too low against six etch rates of silica. Water's own path also runs in such a bath, so a barrier above water's doesn't mean that this etchant slows the step. In our own tests, three new searches in place of the one, with an earlier and less thorough way of following them up, moved 102 barriers by 4 kJ/mol (6%) on average, 13 of them by over 10, and by at most 26. Converging and vibrating the structures again in a triple-zeta basis on every atom moved 21 smaller cases' barriers by 1.2 kJ/mol (1.4%) on average, and by at most 4. The forces leave out the grid's response. Adding it, on a finer grid, moved 34 structures' free energies by 0.3 kJ/mol on average (0.4% of a typical barrier), and by at most 3.", "separate_reactants": {"about": "The zero of every level is the cluster alone at 1 mol/L, and the etchant together with its waters at 1 mol/L, each in the continuum.", "cluster": {"centre": "Si2", "centre's_charge": 1.96, "centre's_neighbours": [{"atoms": "Si2–O1", "group": "OH, which leaves", "length_ang": 1.63, "bond_order": 0.76, "charge": -0.91, "hydrogen_bonds_accepted": 0}, {"atoms": "Si2–O3", "group": "O(Si)", "length_ang": 1.622, "bond_order": 0.72, "charge": -1.02, "hydrogen_bonds_accepted": 0, "angle_from_the_leaving_atom": 111}, {"atoms": "Si2–O5", "group": "O(Si)", "length_ang": 1.616, "bond_order": 0.73, "charge": -1.02, "hydrogen_bonds_accepted": 0, "angle_from_the_leaving_atom": 106}, {"atoms": "Si2–O7", "group": "O(Si)", "length_ang": 1.622, "bond_order": 0.72, "charge": -1.02, "hydrogen_bonds_accepted": 0, "angle_from_the_leaving_atom": 111}], "highest_filled_eV": -11.045, "lowest_empty_eV": 0.694}, "etchant_with_its_waters": {"molecules": "HF + 4 H₂O", "highest_filled_eV": -11.544, "imaginary_modes_counted_as_real_per_cm": ["13i"]}}, "mechanism": "associative: the centre takes a new group, and the bond breaks afterwards", "lowest_path_found": [{"point": "the reactants' complex", "molecules": "Si₄H₁₀O₄ + HF + 4 H₂O", "free_energy_at_25_C_kJ_per_mol": {"ωB97M-V": 23.5, "PBE0-D3(BJ)": 19.4, "r²SCAN-D4": 16.5, "LC-ωPBE-D3(BJ)": 22.6, "ωB97M-V in C-PCM": 28.7}, "energy_without_thermal_terms_by_ωB97M-V_kJ_per_mol": -40.7, "centre": "Si3", "centre's_charge": 1.94, "centre's_neighbours": [{"atoms": "Si3–O8", "group": "OH, which leaves", "length_ang": 1.625, "bond_order": 0.77, "charge": -0.91, "hydrogen_bonds_accepted": 1}, {"atoms": "Si3–O2", "group": "O(Si)", "length_ang": 1.635, "bond_order": 0.7, "charge": -1.01, "hydrogen_bonds_accepted": 1, "angle_from_the_leaving_atom": 109}, {"atoms": "Si3–O4", "group": "O(Si)", "length_ang": 1.621, "bond_order": 0.73, "charge": -1.01, "hydrogen_bonds_accepted": 0, "angle_from_the_leaving_atom": 110}, {"atoms": "Si3–O6", "group": "O(Si)", "length_ang": 1.61, "bond_order": 0.74, "charge": -1.01, "hydrogen_bonds_accepted": 0, "angle_from_the_leaving_atom": 111}]}, {"point": "saddle 1", "what": "Between the two ends of its descents, Si3–O9 forms, H23 moves from O11 to O8, H25 moves from O9 to F10 and H28 moves from F10 to O11.", "unstable_mode_per_cm": "443i", "that_mode_mostly_changes": ["O11–H23", "O8–H23"], "free_energy_at_25_C_kJ_per_mol": {"ωB97M-V": 84.0, "PBE0-D3(BJ)": 82.7, "r²SCAN-D4": 71.5, "LC-ωPBE-D3(BJ)": 82.9, "ωB97M-V in C-PCM": 89.6}, "energy_without_thermal_terms_by_ωB97M-V_kJ_per_mol": 18.5, "centre": "Si3", "centre's_charge": 1.88, "centre's_neighbours": [{"atoms": "Si3–O8", "group": "OH₂, which leaves", "length_ang": 1.719, "bond_order": 0.59, "charge": -0.75, "hydrogen_bonds_accepted": 0}, {"atoms": "Si3–O2", "group": "O(Si)", "length_ang": 1.66, "bond_order": 0.67, "charge": -1.01, "hydrogen_bonds_accepted": 0, "angle_from_the_leaving_atom": 118}, {"atoms": "Si3–O4", "group": "O(Si)", "length_ang": 1.665, "bond_order": 0.68, "charge": -1.02, "hydrogen_bonds_accepted": 0, "angle_from_the_leaving_atom": 119}, {"atoms": "Si3–O6", "group": "O(Si)", "length_ang": 1.728, "bond_order": 0.58, "charge": -1.03, "hydrogen_bonds_accepted": 0, "angle_from_the_leaving_atom": 90}, {"atoms": "Si3–O9", "group": "OH", "length_ang": 1.83, "bond_order": 0.47, "charge": -0.78, "hydrogen_bonds_accepted": 1, "angle_from_the_leaving_atom": 87}], "other_changing_bonds": [{"atoms": "O8–H23", "length_ang": 1.157, "bond_order": 0.46}, {"atoms": "O9–H25", "length_ang": 1.23, "bond_order": 0.4}, {"atoms": "F10–H25", "length_ang": 1.122, "bond_order": 0.43}, {"atoms": "F10–H28", "length_ang": 1.703, "bond_order": 0.09}, {"atoms": "O11–H23", "length_ang": 1.262, "bond_order": 0.37}]}, {"point": "intermediate 1", "what": "an adduct", "molecules": "Si₄H₁₂O₅ + HF + 3 H₂O", "free_energy_at_25_C_kJ_per_mol": {"ωB97M-V": 61.3, "PBE0-D3(BJ)": 65.9, "r²SCAN-D4": 57.6, "LC-ωPBE-D3(BJ)": 65.3, "ωB97M-V in C-PCM": 64.0}, "energy_without_thermal_terms_by_ωB97M-V_kJ_per_mol": -12.6, "centre": "Si3", "centre's_charge": 1.88, "centre's_neighbours": [{"atoms": "Si3–O8", "group": "OH₂, which leaves", "length_ang": 1.998, "bond_order": 0.34, "charge": -0.7, "hydrogen_bonds_accepted": 0}, {"atoms": "Si3–O2", "group": "O(Si)", "length_ang": 1.649, "bond_order": 0.69, "charge": -1.01, "hydrogen_bonds_accepted": 0, "angle_from_the_leaving_atom": 86}, {"atoms": "Si3–O4", "group": "O(Si)", "length_ang": 1.711, "bond_order": 0.6, "charge": -1.03, "hydrogen_bonds_accepted": 0, "angle_from_the_leaving_atom": 179}, {"atoms": "Si3–O6", "group": "O(Si)", "length_ang": 1.653, "bond_order": 0.69, "charge": -1.02, "hydrogen_bonds_accepted": 0, "angle_from_the_leaving_atom": 83}, {"atoms": "Si3–O11", "group": "OH", "length_ang": 1.675, "bond_order": 0.69, "charge": -0.86, "hydrogen_bonds_accepted": 1, "angle_from_the_leaving_atom": 85}]}, {"point": "saddle 2", "what": "Between the two ends of its descents, Si3–O8 breaks.", "unstable_mode_per_cm": "80i", "that_mode_mostly_changes": ["Si3–O8"], "free_energy_at_25_C_kJ_per_mol": {"ωB97M-V": 64.4, "PBE0-D3(BJ)": 70.4, "r²SCAN-D4": 62.3, "LC-ωPBE-D3(BJ)": 70.4, "ωB97M-V in C-PCM": 66.0}, "energy_without_thermal_terms_by_ωB97M-V_kJ_per_mol": -9.3, "centre": "Si3", "centre's_charge": 1.89, "centre's_neighbours": [{"atoms": "Si3–O8", "group": "OH₂, which leaves", "length_ang": 2.21, "bond_order": 0.24, "charge": -0.72, "hydrogen_bonds_accepted": 0}, {"atoms": "Si3–O2", "group": "O(Si)", "length_ang": 1.635, "bond_order": 0.71, "charge": -1.01, "hydrogen_bonds_accepted": 0, "angle_from_the_leaving_atom": 82}, {"atoms": "Si3–O4", "group": "O(Si)", "length_ang": 1.683, "bond_order": 0.64, "charge": -1.03, "hydrogen_bonds_accepted": 0, "angle_from_the_leaving_atom": 179}, {"atoms": "Si3–O6", "group": "O(Si)", "length_ang": 1.64, "bond_order": 0.7, "charge": -1.01, "hydrogen_bonds_accepted": 0, "angle_from_the_leaving_atom": 80}, {"atoms": "Si3–O11", "group": "OH", "length_ang": 1.663, "bond_order": 0.71, "charge": -0.86, "hydrogen_bonds_accepted": 1, "angle_from_the_leaving_atom": 81}]}, {"point": "the products' complex", "molecules": "Si₄H₁₀O₄ + HF + 4 H₂O", "free_energy_at_25_C_kJ_per_mol": {"ωB97M-V": 28.4, "PBE0-D3(BJ)": 24.6, "r²SCAN-D4": 22.5, "LC-ωPBE-D3(BJ)": 29.6, "ωB97M-V in C-PCM": 31.2}, "energy_without_thermal_terms_by_ωB97M-V_kJ_per_mol": -39.6, "centre": "Si3", "centre's_charge": 1.94, "centre's_neighbours": [{"atoms": "Si3–O8", "group": "OH₂, which leaves", "length_ang": 3.84, "bond_order": 0, "charge": -0.78, "hydrogen_bonds_accepted": 1}, {"atoms": "Si3–O2", "group": "O(Si)", "length_ang": 1.633, "bond_order": 0.71, "charge": -1.01, "hydrogen_bonds_accepted": 1}, {"atoms": "Si3–O4", "group": "O(Si)", "length_ang": 1.616, "bond_order": 0.73, "charge": -1.01, "hydrogen_bonds_accepted": 0}, {"atoms": "Si3–O6", "group": "O(Si)", "length_ang": 1.641, "bond_order": 0.69, "charge": -1.01, "hydrogen_bonds_accepted": 1}, {"atoms": "Si3–O11", "group": "OH", "length_ang": 1.612, "bond_order": 0.82, "charge": -0.92, "hydrogen_bonds_accepted": 0}]}], "barrier": {"at_25_C_kJ_per_mol": {"ωB97M-V": 84.0, "PBE0-D3(BJ)": 82.7, "r²SCAN-D4": 71.5, "LC-ωPBE-D3(BJ)": 82.9, "ωB97M-V in C-PCM": 89.6}, "range_over_the_methods_kJ_per_mol": 18.1, "that_range_as_percent_of_ωB97M-V's_barrier": 22, "by_ωB97M-V_it_runs": "from the separate reactants to saddle 1", "its_parts_by_ωB97M-V_kJ_per_mol": {"energy_in_a_vacuum": 36.8, "the_continuum": -18.3, "zero_point_energy": 1.5, "thermal_enthalpy": -5.0, "minus_T_times_entropy": 69.0}, "the_same_rise_by_the_structures'_B3LYP-D4_kJ_per_mol": 91.4}, "rates": [{"celsius": 25, "barrier_by_ωB97M-V_kJ_per_mol": 84.0, "log10_of_the_rate_per_second_with_1_mol_per_L_of_etchant": {"ωB97M-V": -1.9, "PBE0-D3(BJ)": -1.7, "r²SCAN-D4": 0.3, "LC-ωPBE-D3(BJ)": -1.7, "ωB97M-V in C-PCM": -2.9}, "log10_of_the_dilute_rate_constant_from_the_separate_reactants_by_ωB97M-V_L_per_mol_s": -1.9}, {"celsius": 80, "barrier_by_ωB97M-V_kJ_per_mol": 96.3, "log10_of_the_rate_per_second_with_1_mol_per_L_of_etchant": {"ωB97M-V": -1.4, "PBE0-D3(BJ)": -1.2, "r²SCAN-D4": 0.5, "LC-ωPBE-D3(BJ)": -1.2, "ωB97M-V in C-PCM": -2.2}}], "another_path": {"mechanism": "associative: the centre takes a new group, and the bond breaks afterwards", "points": ["the reactants' complex", {"point": "saddle 3", "what": "Between the two ends of its descents, Si3–O11 forms.", "unstable_mode_per_cm": "108i", "that_mode_mostly_changes": ["Si3–O11"], "free_energy_at_25_C_kJ_per_mol": {"ωB97M-V": 59.1, "PBE0-D3(BJ)": 65.4, "r²SCAN-D4": 58.4, "LC-ωPBE-D3(BJ)": 65.1, "ωB97M-V in C-PCM": 61.0}, "energy_without_thermal_terms_by_ωB97M-V_kJ_per_mol": -10.0, "note": "By ωB97M-V, with the thermal terms, it lies under a neighbouring minimum, and so is no barrier from that side.", "centre": "Si3", "centre's_charge": 1.9, "centre's_neighbours": [{"atoms": "Si3–O8", "group": "OH, which leaves", "length_ang": 1.658, "bond_order": 0.71, "charge": -0.86, "hydrogen_bonds_accepted": 1}, {"atoms": "Si3–O2", "group": "O(Si)", "length_ang": 1.631, "bond_order": 0.71, "charge": -1.01, "hydrogen_bonds_accepted": 0, "angle_from_the_leaving_atom": 118}, {"atoms": "Si3–O4", "group": "O(Si)", "length_ang": 1.676, "bond_order": 0.64, "charge": -1.03, "hydrogen_bonds_accepted": 0, "angle_from_the_leaving_atom": 99}, {"atoms": "Si3–O6", "group": "O(Si)", "length_ang": 1.636, "bond_order": 0.71, "charge": -1.01, "hydrogen_bonds_accepted": 0, "angle_from_the_leaving_atom": 117}, {"atoms": "Si3–O11", "group": "OH₂", "length_ang": 2.297, "bond_order": 0.2, "charge": -0.74, "hydrogen_bonds_accepted": 0, "angle_from_the_leaving_atom": 81}]}, {"point": "intermediate 2", "what": "an adduct", "molecules": "Si₄H₁₂O₅ + HF + 3 H₂O", "free_energy_at_25_C_kJ_per_mol": {"ωB97M-V": 59.9, "PBE0-D3(BJ)": 63.0, "r²SCAN-D4": 55.7, "LC-ωPBE-D3(BJ)": 62.5, "ωB97M-V in C-PCM": 64.2}, "energy_without_thermal_terms_by_ωB97M-V_kJ_per_mol": -15.3, "centre": "Si3", "centre's_charge": 1.88, "centre's_neighbours": [{"atoms": "Si3–O8", "group": "OH, which leaves", "length_ang": 1.676, "bond_order": 0.69, "charge": -0.86, "hydrogen_bonds_accepted": 1}, {"atoms": "Si3–O2", "group": "O(Si)", "length_ang": 1.654, "bond_order": 0.68, "charge": -1.01, "hydrogen_bonds_accepted": 0, "angle_from_the_leaving_atom": 119}, {"atoms": "Si3–O4", "group": "O(Si)", "length_ang": 1.719, "bond_order": 0.59, "charge": -1.03, "hydrogen_bonds_accepted": 0, "angle_from_the_leaving_atom": 94}, {"atoms": "Si3–O6", "group": "O(Si)", "length_ang": 1.657, "bond_order": 0.68, "charge": -1.02, "hydrogen_bonds_accepted": 0, "angle_from_the_leaving_atom": 119}, {"atoms": "Si3–O11", "group": "OH₂", "length_ang": 1.952, "bond_order": 0.37, "charge": -0.7, "hydrogen_bonds_accepted": 0, "angle_from_the_leaving_atom": 86}]}, {"point": "saddle 4", "what": "Between the two ends of its descents, Si3–O8 breaks, H23 moves from F10 to O8, H29 moves from O9 to O12, H30 moves from O11 to O9 and H32 moves from O12 to F10.", "unstable_mode_per_cm": "519i", "that_mode_mostly_changes": ["O9–H30", "O11–H30"], "free_energy_at_25_C_kJ_per_mol": {"ωB97M-V": 86.2, "PBE0-D3(BJ)": 84.0, "r²SCAN-D4": 71.9, "LC-ωPBE-D3(BJ)": 82.6, "ωB97M-V in C-PCM": 93.3}, "energy_without_thermal_terms_by_ωB97M-V_kJ_per_mol": 24.5, "centre": "Si3", "centre's_charge": 1.88, "centre's_neighbours": [{"atoms": "Si3–O8", "group": "OH₂, which leaves", "length_ang": 1.872, "bond_order": 0.43, "charge": -0.74, "hydrogen_bonds_accepted": 0}, {"atoms": "Si3–O2", "group": "O(Si)", "length_ang": 1.657, "bond_order": 0.68, "charge": -1.01, "hydrogen_bonds_accepted": 0, "angle_from_the_leaving_atom": 89}, {"atoms": "Si3–O4", "group": "O(Si)", "length_ang": 1.72, "bond_order": 0.58, "charge": -1.03, "hydrogen_bonds_accepted": 0, "angle_from_the_leaving_atom": 177}, {"atoms": "Si3–O6", "group": "O(Si)", "length_ang": 1.658, "bond_order": 0.69, "charge": -1.02, "hydrogen_bonds_accepted": 0, "angle_from_the_leaving_atom": 85}, {"atoms": "Si3–O11", "group": "OH₂", "length_ang": 1.705, "bond_order": 0.62, "charge": -0.77, "hydrogen_bonds_accepted": 0, "angle_from_the_leaving_atom": 86}], "other_changing_bonds": [{"atoms": "O8–H23", "length_ang": 1.13, "bond_order": 0.5}, {"atoms": "O9–H29", "length_ang": 1.021, "bond_order": 0.66}, {"atoms": "O9–H30", "length_ang": 1.21, "bond_order": 0.41}, {"atoms": "F10–H23", "length_ang": 1.227, "bond_order": 0.33}, {"atoms": "O11–H30", "length_ang": 1.199, "bond_order": 0.42}, {"atoms": "O12–H29", "length_ang": 1.567, "bond_order": 0.17}]}, "the products' complex"], "barrier_at_25_C_kJ_per_mol": {"ωB97M-V": 86.2, "PBE0-D3(BJ)": 84.0, "r²SCAN-D4": 71.9, "LC-ωPBE-D3(BJ)": 82.6, "ωB97M-V in C-PCM": 93.3}}, "other_saddles_or_held_points": {"about": "These are the structures' own B3LYP-D4 energies, with no thermal terms, above the reactants' complex. None is on the paths above.", "list": [{"between": ["the products' complex", "an adduct"], "is_a_saddle": true, "energy_kJ_per_mol": 72.0, "changing_bonds_ang": ["Si–O 1.98", "O–H 1.29", "O–H 1.14", "O–H 1.62"]}, {"between": ["the reactants' complex", "an adduct"], "is_a_saddle": true, "energy_kJ_per_mol": 72.1, "changing_bonds_ang": ["O–H 1.45", "F–H 2.60", "F–H 1.03", "O–H 1.06", "O–H 1.38"]}, {"between": ["the reactants' complex", "an adduct"], "is_a_saddle": true, "energy_kJ_per_mol": 75.2, "changing_bonds_ang": ["Si–O 1.88", "O–H 1.14", "O–H 1.03", "O–H 1.28", "F–H 1.46"]}, {"between": ["intermediate 1", "an adduct"], "is_a_saddle": true, "energy_kJ_per_mol": 81.4, "changing_bonds_ang": ["O–H 1.50", "O–H 1.03", "O–H 1.21", "O–H 1.22"]}]}, "starts_in_the_search": 7959, "series": ["Si–OH, with OH or OSiH₃ on the centre, in which what changes is the number of OSiH₃ groups on the centre", "Si(OSiH₃)₃–OH with each etchant"], "structures_ang": {"the separate cluster": ["O -2.136 1.673 -0.412", "Si -0.853 0.694 -0.181", "O -0.679 -0.334 -1.424", "Si -0.400 -1.881 -1.924", "O -1.164 -0.119 1.180", "Si -0.639 -0.753 2.608", "O 0.509 1.562 -0.025", "Si 2.131 1.660 -0.311", "H -2.162 2.243 -1.194", "H -0.120 -2.741 -0.749", "H 0.766 -1.879 -2.837", "H -1.598 -2.378 -2.639", "H -0.802 -2.225 2.562", "H 0.788 -0.408 2.813", "H -1.459 -0.191 3.706", "H 2.403 2.894 -1.083", "H 2.575 0.473 -1.080", "H 2.839 1.712 0.989"], "the reactants' complex": ["Si 1.144 2.450 1.825", "O 0.493 1.080 1.147", "Si 0.900 -0.247 0.283", "O 2.197 -0.940 0.966", "Si 2.911 -1.580 2.308", "O -0.367 -1.239 0.306", "Si -1.227 -2.637 0.242", "O 1.259 0.215 -1.234", "O 0.269 -1.237 -3.183", "F -2.306 -0.829 -2.511", "O -2.424 1.308 -1.491", "O -2.398 1.179 1.214", "O -0.077 2.500 -2.073", "H 0.276 2.836 2.958", "H 1.172 3.527 0.809", "H 2.518 2.160 2.296", "H 4.378 -1.497 2.128", "H 2.501 -0.811 3.507", "H 2.498 -2.995 2.458", "H -0.814 -3.508 1.369", "H -2.664 -2.309 0.368", "H -0.969 -3.337 -1.037", "H -1.440 1.049 1.349", "H 0.944 -0.369 -1.991", "H -2.356 0.129 -2.034", "H 0.478 -2.180 -3.098", "H 0.514 1.775 -1.768", "H -1.582 1.802 -1.694", "H -2.461 1.234 -0.500", "H -0.694 -1.166 -2.983", "H -2.812 0.379 1.574", "H 0.139 3.258 -1.508"], "saddle 1": ["Si -2.951 -0.379 1.516", "O -1.365 -0.140 1.165", "Si -0.405 0.809 0.197", "O -0.486 2.471 0.209", "Si 0.389 3.598 1.040", "O 0.916 0.767 1.310", "Si 1.102 0.089 2.784", "O 0.579 0.031 -0.978", "O -1.737 0.837 -1.057", "F -2.548 -0.939 -2.367", "O -0.012 -1.019 -3.073", "O 2.732 -1.460 -0.505", "O 1.626 -3.063 -2.556", "H -3.596 -1.265 0.517", "H -3.015 -1.029 2.847", "H -3.682 0.911 1.568", "H -0.185 4.917 0.676", "H 1.820 3.580 0.652", "H 0.270 3.419 2.507", "H 2.444 0.478 3.290", "H 1.042 -1.396 2.729", "H 0.087 0.561 3.761", "H 0.270 -0.422 -1.997", "H -1.765 1.647 -1.587", "H -2.178 -0.098 -1.724", "H 1.424 -0.409 -0.681", "H 0.482 -1.883 -2.977", "H -0.980 -1.201 -2.977", "H 2.811 -1.869 0.372", "H 3.602 -1.065 -0.679", "H 1.238 -3.865 -2.175", "H 2.071 -2.610 -1.805"], "intermediate 1": ["Si 2.544 -1.980 -0.154", "O 1.400 -1.204 0.734", "Si 0.481 0.164 0.777", "O 0.483 0.313 2.481", "Si 1.258 -0.491 3.677", "O 1.182 1.630 0.469", "Si 1.696 2.856 1.445", "O 0.455 0.026 -1.216", "O -3.489 -0.818 -2.790", "F -0.732 2.157 -2.425", "O -1.182 0.018 0.648", "O -2.613 1.276 -1.261", "O -0.992 -1.927 -2.244", "H 1.925 -2.748 -1.261", "H 3.246 -2.919 0.753", "H 3.521 -1.014 -0.713", "H 0.972 0.213 4.953", "H 2.730 -0.512 3.471", "H 0.782 -1.894 3.797", "H 0.568 3.447 2.205", "H 2.738 2.392 2.392", "H 2.276 3.890 0.556", "H 0.179 0.847 -1.683", "H -1.904 -1.605 -2.429", "H -4.281 -1.286 -2.479", "H -2.159 0.798 -0.517", "H -0.106 -0.717 -1.598", "H -1.619 0.027 1.514", "H -3.005 0.561 -1.822", "H -3.651 -0.642 -3.731", "H -1.102 -2.655 -1.613", "H -1.601 1.801 -1.937"], "saddle 2": ["Si 2.878 -1.194 -0.535", "O 1.714 -0.818 0.566", "Si 0.458 0.195 0.838", "O 0.532 0.248 2.519", "Si 1.593 -0.285 3.651", "O 0.670 1.786 0.502", "Si 0.849 3.144 1.423", "O 0.317 0.139 -1.367", "O -2.945 0.756 -0.929", "F -1.441 2.099 -2.195", "O -1.084 -0.410 0.692", "O -3.466 -1.277 -2.611", "O -0.861 -2.178 -2.273", "H 2.340 -2.081 -1.592", "H 3.945 -1.913 0.201", "H 3.445 0.031 -1.146", "H 1.160 0.251 4.964", "H 2.971 0.191 3.367", "H 1.607 -1.769 3.717", "H 1.045 4.275 0.488", "H -0.363 3.384 2.244", "H 2.030 3.028 2.312", "H -0.200 0.892 -1.723", "H -0.427 -2.551 -3.057", "H -2.145 1.533 -1.648", "H -2.581 -1.705 -2.532", "H -0.114 -0.676 -1.719", "H -1.482 -0.627 1.550", "H -3.238 0.017 -1.532", "H -2.327 0.321 -0.289", "H -0.781 -2.867 -1.594", "H -4.099 -1.939 -2.293"], "the products' complex": ["Si -1.563 -1.469 -1.705", "O -0.200 -1.059 -0.847", "Si 0.912 0.136 -0.806", "O 1.651 0.277 -2.235", "Si 2.481 -0.381 -3.499", "O 0.103 1.539 -0.538", "Si 0.011 3.036 -1.266", "O -0.277 -2.471 1.751", "O -2.661 -1.133 1.753", "F -0.251 1.515 3.562", "O 2.019 -0.155 0.329", "O 1.363 -0.529 2.891", "O -1.676 1.337 1.665", "H -1.208 -1.614 -3.137", "H -2.587 -0.411 -1.549", "H -2.050 -2.753 -1.162", "H 3.931 -0.369 -3.192", "H 2.027 -1.774 -3.722", "H 2.210 0.442 -4.698", "H 1.363 3.635 -1.340", "H -0.554 2.891 -2.627", "H -0.878 3.860 -0.421", "H -0.101 -2.232 0.823", "H -3.171 -1.292 2.562", "H -1.845 -1.689 1.839", "H -1.111 1.387 0.865", "H 0.313 -1.869 2.258", "H 1.784 -0.269 1.289", "H 0.839 0.227 3.245", "H 2.089 -0.676 3.517", "H -2.073 0.417 1.674", "H -0.889 1.448 2.721"], "saddle 3": ["Si -2.276 0.518 2.013", "O -1.827 -0.296 0.653", "Si -0.521 -0.841 -0.157", "O -1.170 -2.222 -0.850", "Si -2.587 -3.041 -0.716", "O 0.690 -1.488 0.734", "Si 1.283 -3.010 0.964", "O -0.081 -0.044 -1.543", "O -0.213 3.611 -0.207", "F 3.386 2.176 -1.792", "O 0.410 1.037 0.781", "O 3.140 0.894 0.608", "O 1.049 2.300 -2.242", "H -2.223 1.982 1.797", "H -1.419 0.142 3.162", "H -3.677 0.124 2.298", "H -2.869 -3.396 0.698", "H -2.465 -4.285 -1.513", "H -3.720 -2.238 -1.242", "H 2.386 -2.899 1.946", "H 1.805 -3.566 -0.307", "H 0.231 -3.907 1.499", "H 2.355 2.242 -1.998", "H 0.191 4.348 0.278", "H -1.143 3.861 -0.327", "H 0.657 1.420 -1.998", "H 0.161 1.919 0.431", "H -0.319 -0.532 -2.348", "H 1.397 0.994 0.729", "H 3.336 1.311 -0.259", "H 0.632 2.922 -1.598", "H 3.402 -0.034 0.505"], "intermediate 2": ["Si -2.320 0.492 2.018", "O -1.744 -0.189 0.639", "Si -0.344 -0.690 -0.083", "O -1.026 -2.120 -0.751", "Si -2.495 -2.825 -0.626", "O 0.809 -1.475 0.812", "Si 1.194 -3.070 0.972", "O 0.072 -0.054 -1.577", "O -0.336 3.368 -0.200", "F 3.386 2.323 -1.794", "O 0.478 0.916 0.662", "O 3.113 0.972 0.546", "O 1.065 2.311 -2.317", "H -2.248 1.972 1.947", "H -1.549 0.022 3.194", "H -3.737 0.083 2.162", "H -2.878 -3.074 0.789", "H -2.433 -4.131 -1.330", "H -3.560 -2.002 -1.258", "H 2.313 -3.138 1.941", "H 1.637 -3.654 -0.317", "H 0.053 -3.856 1.501", "H 2.357 2.330 -2.036", "H -0.038 4.106 0.356", "H -1.294 3.489 -0.297", "H 0.724 1.401 -2.093", "H 0.153 1.799 0.352", "H -0.208 -0.620 -2.312", "H 1.483 0.936 0.623", "H 3.327 1.426 -0.300", "H 0.600 2.885 -1.665", "H 3.445 0.067 0.441"], "saddle 4": ["Si 2.808 -1.915 -1.084", "O 1.669 -1.347 -0.046", "Si 0.571 -0.114 0.096", "O 0.581 -0.147 1.816", "Si 1.352 -1.084 2.909", "O 1.058 1.468 0.004", "Si 1.442 2.562 1.178", "O 0.458 -0.029 -1.771", "O -2.655 -0.661 -1.750", "F -0.163 1.918 -2.944", "O -1.087 -0.511 0.072", "O -2.733 1.654 -2.898", "O -2.371 -1.070 2.306", "H 2.181 -2.591 -2.248", "H 3.632 -2.898 -0.342", "H 3.675 -0.814 -1.570", "H 0.946 -0.622 4.262", "H 2.830 -0.969 2.806", "H 0.985 -2.518 2.779", "H 1.859 3.798 0.472", "H 0.275 2.874 2.037", "H 2.568 2.094 2.021", "H 0.164 0.916 -2.315", "H -2.211 -0.414 3.003", "H -3.527 -0.904 -1.398", "H -3.114 2.342 -2.330", "H 0.050 -0.781 -2.226", "H -1.541 -0.697 0.949", "H -2.752 0.256 -2.190", "H -1.862 -0.580 -0.840", "H -3.333 -1.064 2.177", "H -1.753 1.847 -2.934"]}, "run_times": ["search by a learned potential (OrbMol-v2) plus a model of solvation (32 atoms): 1,450 s on 32 vCPUs (AMD EPYC).", "convergence of saddles, with the descents to their ends, by B3LYP-D4 in C-PCM water, in PySCF, 11 runs (32 atoms): 369 to 1,996 s each on 16 vCPUs (AMD EPYC, Intel Xeon).", "relaxation of the lowest candidates by B3LYP-D4 in C-PCM water, in PySCF, 4 runs (32 atoms): 489 to 688 s each on 16 vCPUs (AMD EPYC, Intel Xeon).", "vibrations by B3LYP-D4 in C-PCM water, in PySCF, 8 runs (32 atoms): 963 to 1,567 s each on 32 vCPUs (AMD EPYC, Intel Xeon).", "def2-TZVPD single points in PySCF, in four functionals in SMD water, and in ωB97M-V also in C-PCM and a vacuum, 15 runs (32 atoms): 623 to 1,623 s each on 8 vCPUs (AMD EPYC, Intel Xeon).", "search by a learned potential (OrbMol-v2) plus a model of solvation, 2 runs (14 to 18 atoms): 213 to 386 s each on 16 vCPUs (AMD EPYC).", "relaxation of the lowest candidates by B3LYP-D4 in C-PCM water, in PySCF (18 atoms): 395 s on 8 vCPUs (AMD EPYC).", "vibrations by B3LYP-D4 in C-PCM water, in PySCF (18 atoms): 315 s on 16 vCPUs (AMD EPYC).", "relaxation of the lowest candidates by B3LYP-D4 in C-PCM water, in PySCF, 2 runs (3 to 14 atoms): 17 to 144 s each on 4 vCPUs (AMD EPYC).", "vibrations by B3LYP-D4 in C-PCM water, in PySCF, 2 runs (3 to 14 atoms): 7 to 233 s each on 4 vCPUs (AMD EPYC).", "search by a learned potential (OrbMol-v2) plus a model of solvation (3 atoms): 10 s on 4 vCPUs (AMD EPYC).", "def2-TZVPD single points in PySCF, in four functionals in SMD water, and in ωB97M-V also in C-PCM and a vacuum, 3 runs (3 to 18 atoms): 18 to 286 s each on 4 vCPUs (AMD EPYC)."]}